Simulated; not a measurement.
{"series": "Diffusion of C along the Σ17 (530)[001] symmetric tilt boundary of metals", "what_changes": "the host", "about": "These values are gathered from the members' own records, and the series may have further members that aren't given here. A pair of members is compared in the methods that have both. The methods disagree on it if two put it in opposite orders, each by more than any stated margin, and it's otherwise too close to tell if one is within that margin. Signs are counted likewise. A percentage is null where the mean size is within the margin. Agreement between methods doesn't show that they're right.", "quantities": [{"quantity": "activation energy in the easiest direction, in eV", "methods_and_checks": ["r²SCAN forms and saddles in the DFT code, from a learned potential's search, with the other methods as single points on those structures, scaled to their own lattices. They're at 0 K, with one defect in a small periodic cell. Each activation energy counts from the lowest state in its own cell, so a boundary that binds the mover can have a higher one than the crystal and still carry more. H, B, C, N and O were made to travel only as interstitials. This sort missed its lab check, of activation energies in metals. Differences between guests in one metal were off by 0.41 eV, or 148% of their measured size. Differences between metals' self-diffusion were off by 0.50 eV, or 54% of their measured size. Most guests' measurements are of the triple product, which includes segregation, and were compared with the route's top over the guest in the perfect crystal. The median of three of our higher-energy boundaries stood for a polycrystal. Each was taken in its easiest direction, though a real polycrystal needs the harder ones too."], "members": [{"member": "Mo (bcc)", "r²SCAN": 1.9, "PBEsol": 1.97, "RPBE": 1.72}, {"member": "W (bcc)", "r²SCAN": 1.83, "PBEsol": 1.8, "RPBE": 1.59}], "agreement": {"margin": 0.05, "all methods": {"on_each_member's_sign": {"agree": 2, "disagree": 0}, "on_each_pair's_order": {"agree": 1, "disagree": 0}}, "PBEsol against r²SCAN": {"on_each_member's_sign": {"agree": 2, "disagree": 0}, "on_each_pair's_order": {"agree": 1, "disagree": 0}, "mean_difference": 0.02, "mean_absolute_difference_as_percent_of_the_mean_size": 2.7, "mean_absolute_difference_in_changes_between_members_as_percent_of_their_mean_size": 142.9}, "RPBE against r²SCAN": {"on_each_member's_sign": {"agree": 2, "disagree": 0}, "on_each_pair's_order": {"agree": 1, "disagree": 0}, "mean_difference": -0.21, "mean_absolute_difference_as_percent_of_the_mean_size": 11.3, "mean_absolute_difference_in_changes_between_members_as_percent_of_their_mean_size": 85.7}}}, {"quantity": "segregation energy of the lowest state, in eV (negative where it's bound)", "methods_and_checks": ["r²SCAN forms and saddles in the DFT code, from a learned potential's search, with the other methods as single points on those structures, scaled to their own lattices. They're at 0 K, with one defect in a small periodic cell. Each activation energy counts from the lowest state in its own cell, so a boundary that binds the mover can have a higher one than the crystal and still carry more. H, B, C, N and O were made to travel only as interstitials. This sort missed its lab check, of activation energies in metals. Differences between guests in one metal were off by 0.41 eV, or 148% of their measured size. Differences between metals' self-diffusion were off by 0.50 eV, or 54% of their measured size. Most guests' measurements are of the triple product, which includes segregation, and were compared with the route's top over the guest in the perfect crystal. The median of three of our higher-energy boundaries stood for a polycrystal. Each was taken in its easiest direction, though a real polycrystal needs the harder ones too."], "members": [{"member": "Mo (bcc)", "r²SCAN": -2.27, "PBEsol": -2.22, "RPBE": -2.02}, {"member": "W (bcc)", "r²SCAN": -2.83, "PBEsol": -2.73, "RPBE": -2.51}], "agreement": {"margin": 0.05, "all methods": {"on_each_member's_sign": {"agree": 2, "disagree": 0}, "on_each_pair's_order": {"agree": 1, "disagree": 0}}, "PBEsol against r²SCAN": {"on_each_member's_sign": {"agree": 2, "disagree": 0}, "on_each_pair's_order": {"agree": 1, "disagree": 0}, "mean_difference": 0.075, "mean_absolute_difference_as_percent_of_the_mean_size": 2.9, "mean_absolute_difference_in_changes_between_members_as_percent_of_their_mean_size": 8.9}, "RPBE against r²SCAN": {"on_each_member's_sign": {"agree": 2, "disagree": 0}, "on_each_pair's_order": {"agree": 1, "disagree": 0}, "mean_difference": 0.285, "mean_absolute_difference_as_percent_of_the_mean_size": 11.2, "mean_absolute_difference_in_changes_between_members_as_percent_of_their_mean_size": 12.5}}}, {"quantity": "activation energy in the easiest direction less the perfect crystal's, in eV", "methods_and_checks": ["r²SCAN forms and saddles in the DFT code, from a learned potential's search, with the other methods as single points on those structures, scaled to their own lattices. They're at 0 K, with one defect in a small periodic cell. Each activation energy counts from the lowest state in its own cell, so a boundary that binds the mover can have a higher one than the crystal and still carry more. H, B, C, N and O were made to travel only as interstitials. This sort missed its lab check, of activation energies in metals. Differences between guests in one metal were off by 0.41 eV, or 148% of their measured size. Differences between metals' self-diffusion were off by 0.50 eV, or 54% of their measured size. Most guests' measurements are of the triple product, which includes segregation, and were compared with the route's top over the guest in the perfect crystal. The median of three of our higher-energy boundaries stood for a polycrystal. Each was taken in its easiest direction, though a real polycrystal needs the harder ones too."], "members": [{"member": "Mo (bcc)", "r²SCAN": 0.59, "PBEsol": 0.64, "RPBE": 0.48}, {"member": "W (bcc)", "r²SCAN": 0.23, "PBEsol": 0.23, "RPBE": 0.11}], "agreement": {"margin": 0.05, "all methods": {"on_each_member's_sign": {"agree": 2, "disagree": 0}, "on_each_pair's_order": {"agree": 1, "disagree": 0}}, "PBEsol against r²SCAN": {"on_each_member's_sign": {"agree": 2, "disagree": 0}, "on_each_pair's_order": {"agree": 1, "disagree": 0}, "mean_difference": 0.025, "mean_absolute_difference_as_percent_of_the_mean_size": 6.1, "mean_absolute_difference_in_changes_between_members_as_percent_of_their_mean_size": 13.9}, "RPBE against r²SCAN": {"on_each_member's_sign": {"agree": 2, "disagree": 0}, "on_each_pair's_order": {"agree": 1, "disagree": 0}, "mean_difference": -0.115, "mean_absolute_difference_as_percent_of_the_mean_size": 28.0, "mean_absolute_difference_in_changes_between_members_as_percent_of_their_mean_size": 2.8}}}, {"quantity": "activation energy of that mover's dilute flux in the easiest direction less the perfect crystal's, in eV (with the segregation energy counted)", "methods_and_checks": ["r²SCAN forms and saddles in the DFT code, from a learned potential's search, with the other methods as single points on those structures, scaled to their own lattices. They're at 0 K, with one defect in a small periodic cell. Each activation energy counts from the lowest state in its own cell, so a boundary that binds the mover can have a higher one than the crystal and still carry more. H, B, C, N and O were made to travel only as interstitials. This sort missed its lab check, of activation energies in metals. Differences between guests in one metal were off by 0.41 eV, or 148% of their measured size. Differences between metals' self-diffusion were off by 0.50 eV, or 54% of their measured size. Most guests' measurements are of the triple product, which includes segregation, and were compared with the route's top over the guest in the perfect crystal. The median of three of our higher-energy boundaries stood for a polycrystal. Each was taken in its easiest direction, though a real polycrystal needs the harder ones too."], "members": [{"member": "Mo (bcc)", "r²SCAN": -1.68, "PBEsol": -1.59, "RPBE": -1.54}, {"member": "W (bcc)", "r²SCAN": -2.6, "PBEsol": -2.49, "RPBE": -2.4}], "agreement": {"margin": 0.05, "all methods": {"on_each_member's_sign": {"agree": 2, "disagree": 0}, "on_each_pair's_order": {"agree": 1, "disagree": 0}}, "PBEsol against r²SCAN": {"on_each_member's_sign": {"agree": 2, "disagree": 0}, "on_each_pair's_order": {"agree": 1, "disagree": 0}, "mean_difference": 0.1, "mean_absolute_difference_as_percent_of_the_mean_size": 4.7, "mean_absolute_difference_in_changes_between_members_as_percent_of_their_mean_size": 2.2}, "RPBE against r²SCAN": {"on_each_member's_sign": {"agree": 2, "disagree": 0}, "on_each_pair's_order": {"agree": 1, "disagree": 0}, "mean_difference": 0.17, "mean_absolute_difference_as_percent_of_the_mean_size": 7.9, "mean_absolute_difference_in_changes_between_members_as_percent_of_their_mean_size": 6.5}}}]}